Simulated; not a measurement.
{"material": "Fm-3m MnS(100) on Aea2 Si₂CN₄(100)", "family": "junctions of semiconductors and insulators", "design": {"substrate": "Si2CN4", "film": "MnS", "fit": 1}, "method": "One abrupt interface between two stoichiometric slabs in vacuum, at 0 K, with the film strained to the substrate. Indices are on the axes of each space group's standard setting. Each crystal was relaxed beforehand in r²SCAN+rVV10 in VASP. The learned potential PET-MAD ranked its faces and endings, and with D3 chose the arrangement, and but for magnetic metals and some other magnets set the film's thinning and inner displacements and each slab's far face, which DFT holds as they are. r²SCAN+rVV10 in our DFT code (PAW, 480 eV, dipole correction) relaxed up to 6 Å on each side of the interface, and the same atoms of each slab alone, for up to three pairs of endings. The values are those of the pair with the highest work of separation less the cost of its two cuts, which is the potential's less what the bare slabs gain in DFT. Band edges are those of the unstrained bulk crystals in HSE06, plus any spin–orbit shift from r²SCAN in VASP, lined up by the atoms' potentials in each slab's middle, and followed to the interface along any field there.", "check_against_measurements": {"summary": "The valence offsets were compared with published measurements on 103 pairs, whatever face was measured, and the conduction offsets on 40, many of them derived from measured gaps. They were 0.91 and 0.93 eV off (root mean square). Half of the valence offsets were within 0.38 eV, but 19 missed by over 1 eV, and the worst by 3.9 eV. Sorted afterwards, those with a face that is said to be made neutral by a partly filled plane, or with a warning of a field, did no better than predicting no change, and those with a gap of over 6 eV were about 1.2 eV off. The work and the dipole are unchecked. About a fifth of the library was added after this comparison: most of its magnets, ordered alloys and semimetals, every crystal of over 24 atoms, and those with Pr, Nd or a noble gas.", "properties": {"valence offset": {"bar": "missed, with a mean error in a change of 0.92 eV, against a bar of 0.35 and 1.76 for predicting no change", "least_change_taken_as_resolved": "0.95 eV"}, "conduction offset": {"bar": "missed, with a mean error in a change of 0.70 eV, against a bar of 0.35 and 1.42 for predicting no change", "least_change_taken_as_resolved": "0.95 eV"}}}, "known_limit": "Our DFT code often warns that a k-mesh, which is shifted off Γ, lacks the crystal's symmetry. For 107 bulk crystals with that warning, the HSE06 gaps were within 0.1 eV of VASP's. Its effect on the slabs is untested.", "warnings": ["HSE06 can miss a magnet's gap by over 1 eV. It makes those of iron(III)'s and chromium(III)'s oxides too wide, and those of manganese(II)'s compounds too narrow.", "Nothing tests how far the two crystals would react in time, or whether this interface could be grown. Other faces, endings or oxygen contents can give very different values."], "substrate": {"formula": "Si2CN4", "space_group": "Aea2", "lattice_lengths_A": [5.447, 13.937, 4.835], "face": "(100)", "cells_in_the_ending": 1, "outer_planes_before_relaxing": "SiN, CN₂ at 0.7 Å, SiN at 1.3 Å, SiN at 2.8 Å", "on_the_relaxed_bare_face": "each element's outermost atom lies at a depth of 0.0 Å for N, 0.4 Å for C and 0.5 Å for Si", "hse06_gap_eV": 5.77, "r2scan_rvv10_gap_without_spin_orbit_coupling_eV": 4.9, "spin_orbit_coupling_included": false, "bare_ionisation_energy_eV": 7.69, "bare_electron_affinity_eV": 1.92}, "film": {"formula": "MnS", "space_group": "Fm-3m", "lattice_lengths_A": [5.145, 5.145, 5.145], "face": "(100)", "cells_in_the_ending": 1, "outer_planes_before_relaxing": "Mn₂S₂, Mn₂S₂ at 2.6 Å", "on_the_relaxed_bare_face": "each element's outermost atom lies at a depth of 0.0 Å for S and 0.2 Å for Mn", "space_group_note": "The group is that without the spins. The cell was relaxed in a magnetic order of lower symmetry.", "note": "The lattice lengths are the unstrained crystal's, and the bare levels the strained film's.", "hse06_gap_eV": 2.82, "r2scan_rvv10_gap_without_spin_orbit_coupling_eV": 1.64, "spin_orbit_coupling_included": false, "bare_ionisation_energy_eV": 5.36, "bare_electron_affinity_eV": 2.54}, "fit": "4 cells of MnS(100) on 3 of Si₂CN₄(100), with [010] along [01-3], in 101.1 Å² and 259 atoms; the film is strained by −0.5% and −4.0% in the plane and +1.5% along its normal", "values": {"valence_offset_eV": 1.05, "conduction_offset_eV": -1.9, "work_of_separation_J_per_m2": 0.73, "shortest_distance_across_A": 2.02, "interface_dipole_eV": -1.27, "alignment": "straddling (type I), with the lower conduction edge in MnS and the higher valence edge in MnS"}, "standard_errors": {}, "definitions": {"valence_offset_eV": "The film's valence edge less the substrate's.", "conduction_offset_eV": "The film's conduction edge less the substrate's.", "work_of_separation_J_per_m2": "The energy to part the interface into two relaxed slabs, with the film still strained.", "shortest_distance_across_A": "The shortest distance between an atom of the substrate and one of the film.", "interface_dipole_eV": "How far joining raises the film's levels against the substrate's, from where a common vacuum level puts them."}, "search": ["the learned potential PET-MAD, with D3's dispersion, relaxed 32 placings, and has a work of separation of 0.75 J/m² for this one", "Si₂CN₄ ends, before relaxing and in one cell of its face, in SiN, CN₂ at 0.7 Å, SiN at 1.3 Å, SiN at 2.8 Å", "MnS ends, before relaxing and in one cell of its face, in Mn₂S₂, Mn₂S₂ at 2.6 Å", "the potential has no spin, and was given Mg in place of Mn"], "other_endings": [], "bonding": "shortest distance across 2.02 Å (Mn–N, the film's atom first); contacts within 1.17 times their covalent radii and 0.7 Å of both atoms' shortest: Mn–N 4.0 per nm² at 2.02–2.31 Å, S–Si 3.0 per nm² at 2.19–2.25 Å, Mn–Si 1.0 per nm² at 2.79 Å", "magnetism": ["bulk MnS is antiferromagnetic, with 4.3 µB on Mn, which came lowest from 3 collinear starts in VASP's r²SCAN before it was relaxed, by 76 meV for each magnetic atom; longer and non-collinear orders weren't tried, and the real crystal's may differ", "in our DFT code's spheres, which differ from VASP's, its magnetic atoms nearest the interface have 3.9 to 4.2 µB on Mn, against 4.2 µB on Mn at the bare face; inside the slab they have 4.2 µB on Mn", "MnS's cells are counted as magnetic ones, and its slab's moments needn't cancel", "with spins started as in the bulk, the joined cell has 0.0 µB, and its parts 0.0"], "moments_of_the_structures_atoms_bohr_magnetons": [-0.0, 0.0, 0.0, -0.0, 0.0, -0.0, 0.0, 0.0, -0.0, 0.0, 0.0, 0.0, -0.0, 0.0, 0.0, -0.0, -0.0, -0.0, 0.0, -0.0, -0.0, 0.0, -0.0, -0.0, -0.0, 0.0, -0.0, -0.0, -0.0, -0.0, 0.0, -0.0, 0.0, -0.0, -0.0, -0.0, -0.0, 0.0, -0.0, 0.0, 0.0, -0.0, -0.0, -0.0, 0.0, 0.0, 0.01, 0.0, -0.03, -0.0, 0.0, 0.0, -0.0, 0.0, -0.0, 0.0, 0.0, -0.0, 0.0, 0.0, 0.0, -0.0, 0.0, 0.0, -0.0, 0.0, 0.0, 0.0, -0.0, -0.0, 0.0, -0.0, -0.0, -0.0, -0.0, -0.0, -0.0, -0.0, -0.0, -0.0, -0.0, -0.0, -0.0, -0.0, -0.0, -0.0, 0.0, -0.0, 0.0, -0.0, -0.0, -0.0, -0.0, 0.0, 0.0, 0.0, 0.0, -0.04, -0.0, 0.0, 0.0, -0.0, 0.0, -0.0, 0.0, 0.0, -0.0, 0.0, 0.0, 0.0, -0.0, 0.0, 0.0, -0.0, 0.0, 0.0, 0.0, -0.0, 0.0, 0.0, -0.0, -0.0, -0.0, 0.0, -0.0, -0.0, 0.0, -0.0, -0.0, -0.0, 0.0, 0.0, -0.0, 0.0, -0.0, 0.0, -0.0, 0.0, 0.0, -0.0, 0.0, -0.0, 0.0, -0.0, 0.0, 0.0, -0.02, 4.26, 0.03, -4.25, -0.03, 4.24, -0.01, -4.24, 0.01, 4.22, 0.0, -4.22, -0.0, 4.22, 0.0, -4.22, -0.0, 4.24, 0.01, -4.22, 0.0, 4.19, 0.01, -4.2, 0.01, 4.17, -0.02, -3.89, 0.01, 4.26, 0.03, -4.25, -0.03, 4.24, -0.01, -4.24, 0.01, 4.22, 0.0, -4.22, -0.0, 4.23, 0.0, -4.22, 0.0, 4.25, 0.01, -4.22, 0.01, 4.19, -0.01, -4.23, 0.01, 4.1, -0.01, -3.88, -0.0, 4.26, 0.03, -4.25, -0.03, 4.24, -0.01, -4.24, 0.01, 4.22, 0.0, -4.22, -0.0, 4.22, -0.0, -4.22, 0.0, 4.2, -0.0, -4.21, 0.0, 4.12, 0.01, -4.24, -0.0, 4.17, -0.02, -4.13, 0.04, 4.26, 0.03, -4.25, -0.03, 4.24, -0.01, -4.24, 0.01, 4.22, 0.0, -4.22, -0.0, 4.22, -0.0, -4.22, 0.0, 4.22, 0.01, -4.22, 0.01, 4.2, 0.0, -4.19, 0.02, 4.13, -0.02, -3.93, -0.0], "structure": {"cell_A": [[7.253, 6.968, 0.0], [-7.253, 6.968, 0.0], [0.0, 0.0, 50.4]], "symbols": "N Si N C N Si N N Si N C N Si N N Si N C N Si N N Si N C N Si N N Si N C N Si N N Si N C N Si N N Si N C N Si N N Si N C N Si N N Si N C N Si N N Si N C N Si N N Si N C N Si N N Si N C N Si N N Si N C N Si N N Si N C N Si N N Si N C N Si N N Si N C N Si N N Si N C N Si N N Si N C N Si N N Si N C N Si N N Si N C N Si N N Si N C N Si N Mn S Mn S Mn S Mn S Mn S Mn S Mn S Mn S Mn S Mn S Mn S Mn S Mn S Mn S Mn S Mn S Mn S Mn S Mn S Mn S Mn S Mn S Mn S Mn S Mn S Mn S Mn S Mn S Mn S Mn S Mn S Mn S Mn S Mn S Mn S Mn S Mn S Mn S Mn S Mn S Mn S Mn S Mn S Mn S Mn S Mn S Mn S Mn S Mn S Mn S Mn S Mn S Mn S Mn S Mn S Mn S", "substrate_atoms": 147, "positions_from_the_learned_potential_A": [[1.68, 9.65, 7.34], [0.19, 9.3, 7.83], [-0.53, 7.8, 7.76], [-0.29, 6.6, 7.79], [-4.99, 5.42, 7.83], [2.4, 10.76, 8.35], [-0.75, 10.46, 8.63], [1.68, 10.71, 9.97], [0.0, 11.07, 10.09], [-0.27, 12.73, 10.27], [2.2, 6.93, 10.57], [2.19, 8.1, 10.86], [2.42, 9.76, 11.2], [-0.75, 10.16, 11.36], [1.68, 10.14, 12.71], [0.01, 9.78, 12.86], [-0.27, 8.16, 13.25], [-0.24, 6.97, 13.39], [-5.11, 5.77, 13.53], [2.42, 11.12, 13.91], [-0.74, 10.77, 14.07], [1.68, 10.77, 15.43], [0.01, 11.12, 15.59], [-0.27, 12.74, 15.97], [2.18, 6.97, 16.11], [2.14, 8.16, 16.25], [2.42, 9.78, 16.64], [-0.74, 10.14, 16.79], [1.68, 10.14, 18.16], [0.01, 9.78, 18.31], [-0.27, 8.16, 18.69], [-0.24, 6.97, 18.84], [-5.11, 5.77, 18.98], [2.42, 11.12, 19.36], [-0.74, 10.77, 19.52], [1.67, 10.74, 20.85], [-0.01, 11.04, 21.05], [-0.28, 12.64, 21.53], [2.19, 6.87, 21.45], [2.17, 8.07, 21.37], [2.44, 9.65, 21.92], [-0.76, 9.96, 22.17], [1.67, 9.98, 23.44], [0.1, 9.3, 23.52], [0.14, 7.57, 23.42], [0.21, 6.5, 23.97], [-4.14, 5.42, 24.51], [2.64, 10.68, 24.67], [-0.63, 9.73, 24.93], [-3.15, 9.65, 7.34], [-4.64, 9.3, 7.83], [-5.37, 7.8, 7.76], [-5.12, 6.6, 7.79], [4.68, 5.42, 7.83], [-2.44, 10.76, 8.35], [1.66, 3.5, 8.63], [-3.16, 10.71, 9.97], [2.42, 4.1, 10.09], [2.15, 5.76, 10.27], [-2.63, 6.93, 10.57], [-2.65, 8.1, 10.86], [-2.41, 9.76, 11.2], [1.67, 3.19, 11.36], [-3.15, 10.14, 12.71], [2.42, 2.82, 12.86], [-5.11, 8.16, 13.25], [-5.08, 6.97, 13.39], [4.56, 5.77, 13.53], [-2.41, 11.12, 13.91], [1.68, 3.8, 14.07], [-3.15, 10.77, 15.43], [2.42, 4.15, 15.59], [2.14, 5.77, 15.97], [-2.66, 6.97, 16.11], [-2.69, 8.16, 16.25], [-2.41, 9.78, 16.64], [1.68, 3.17, 16.79], [-3.15, 10.14, 18.16], [2.42, 2.82, 18.31], [-5.11, 8.16, 18.69], [-5.08, 6.97, 18.84], [4.56, 5.77, 18.98], [-2.41, 11.12, 19.36], [1.68, 3.8, 19.52], [-3.15, 10.72, 20.9], [2.42, 4.07, 21.07], [2.14, 5.67, 21.54], [-2.66, 6.87, 21.57], [-2.72, 8.07, 21.61], [-2.45, 9.68, 22.09], [1.7, 3.03, 22.26], [-3.19, 9.94, 23.71], [2.38, 2.44, 23.77], [-4.77, 7.63, 23.71], [-4.51, 6.53, 24.08], [5.39, 5.34, 24.3], [-1.98, 10.68, 24.78], [1.34, 2.78, 25.02], [-0.73, 2.68, 7.34], [-2.22, 2.33, 7.83], [4.3, 7.8, 7.76], [4.55, 6.6, 7.79], [-0.15, 5.42, 7.83], [-0.02, 3.79, 8.35], [-3.17, 3.5, 8.63], [-0.74, 3.74, 9.97], [-2.42, 4.1, 10.09], [-2.69, 5.76, 10.27], [7.04, 6.93, 10.57], [-0.23, 1.13, 10.86], [0.0, 2.79, 11.2], [-3.16, 3.19, 11.36], [-0.74, 3.17, 12.71], [-2.41, 2.82, 12.86], [4.56, 8.16, 13.25], [4.59, 6.97, 13.39], [-0.27, 5.77, 13.53], [0.01, 4.15, 13.91], [-3.15, 3.8, 14.07], [-0.74, 3.8, 15.43], [-2.41, 4.15, 15.59], [-2.69, 5.77, 15.97], [7.01, 6.97, 16.11], [-0.27, 1.2, 16.25], [0.01, 2.82, 16.64], [-3.15, 3.17, 16.79], [-0.74, 3.17, 18.16], [-2.41, 2.82, 18.31], [4.56, 8.16, 18.69], [4.59, 6.97, 18.84], [-0.27, 5.77, 18.98], [0.01, 4.15, 19.36], [-3.15, 3.8, 19.52], [-0.72, 3.77, 20.87], [-2.4, 4.07, 21.05], [-2.68, 5.67, 21.55], [7.06, 6.87, 21.49], [-0.17, 1.11, 21.45], [0.02, 2.7, 22.0], [4.1, 9.94, 22.13], [-0.87, 2.98, 23.47], [4.82, 9.27, 23.57], [4.87, 7.55, 23.47], [5.11, 6.45, 23.9], [0.34, 5.43, 24.53], [0.01, 3.76, 24.71], [3.94, 9.7, 24.93], [0.27, 9.17, 42.86], [-1.54, 10.91, 43.06], [0.27, 12.65, 42.86], [-1.54, 7.42, 43.06], [-1.54, 10.91, 40.41], [0.27, 12.65, 40.32], [-1.54, 7.43, 40.41], [0.27, 9.17, 40.32], [0.27, 12.65, 37.71], [-1.54, 7.43, 37.71], [0.27, 9.17, 37.71], [-1.54, 10.91, 37.71], [-1.54, 7.44, 35.1], [0.27, 9.18, 35.1], [-1.54, 10.93, 35.1], [0.27, 12.67, 35.1], [0.27, 9.2, 32.49], [-1.54, 10.94, 32.49], [0.27, 12.68, 32.49], [-1.54, 7.46, 32.49], [-1.57, 10.93, 29.98], [0.26, 12.61, 29.79], [-1.56, 7.42, 29.77], [0.24, 9.25, 29.72], [0.37, 5.76, 27.22], [-1.62, 7.38, 27.18], [0.03, 9.14, 26.78], [-1.92, 11.0, 27.0], [3.9, 9.17, 42.86], [2.09, 10.91, 43.06], [-3.36, 5.68, 42.86], [2.09, 7.42, 43.06], [2.09, 10.91, 40.41], [-3.35, 5.68, 40.32], [2.09, 7.43, 40.41], [3.9, 9.17, 40.32], [-3.35, 5.68, 37.71], [2.09, 7.43, 37.71], [3.9, 9.17, 37.71], [2.09, 10.91, 37.71], [2.09, 7.44, 35.1], [3.9, 9.18, 35.1], [2.09, 10.93, 35.1], [-3.35, 5.7, 35.1], [3.9, 9.2, 32.49], [2.09, 10.94, 32.49], [-3.35, 5.71, 32.49], [2.09, 7.46, 32.49], [2.1, 10.91, 29.97], [-3.35, 5.64, 29.8], [2.05, 7.52, 29.71], [3.91, 9.25, 29.64], [3.79, 5.87, 27.42], [2.05, 7.54, 27.08], [4.0, 9.1, 26.86], [1.89, 10.92, 26.71], [-3.36, 9.17, 42.86], [2.09, 3.94, 43.06], [3.9, 5.68, 42.86], [-5.17, 7.42, 43.06], [2.09, 3.94, 40.41], [3.9, 5.68, 40.32], [-5.17, 7.43, 40.41], [-3.35, 9.17, 40.32], [3.9, 5.68, 37.71], [-5.16, 7.43, 37.71], [-3.35, 9.17, 37.71], [2.09, 3.94, 37.71], [-5.16, 7.44, 35.1], [-3.35, 9.18, 35.1], [2.09, 3.96, 35.1], [3.9, 5.7, 35.1], [-3.35, 9.2, 32.49], [2.09, 3.97, 32.49], [3.9, 5.71, 32.49], [-5.16, 7.46, 32.49], [2.07, 3.99, 29.93], [3.94, 5.78, 29.93], [-5.16, 7.41, 29.83], [-3.33, 9.18, 29.96], [-3.33, 5.72, 26.62], [-5.1, 7.31, 27.27], [-3.47, 9.12, 27.5], [2.15, 4.04, 27.52], [0.27, 2.2, 42.86], [-1.54, 3.94, 43.06], [0.27, 5.68, 42.86], [5.71, 7.42, 43.06], [-1.54, 3.94, 40.41], [0.27, 5.68, 40.32], [5.71, 7.43, 40.41], [0.27, 2.2, 40.32], [0.27, 5.68, 37.71], [5.71, 7.43, 37.71], [0.27, 2.2, 37.71], [-1.54, 3.94, 37.71], [5.71, 7.44, 35.1], [0.27, 2.22, 35.1], [-1.54, 3.96, 35.1], [0.27, 5.7, 35.1], [0.27, 2.23, 32.49], [-1.54, 3.97, 32.49], [0.27, 5.71, 32.49], [5.71, 7.46, 32.49], [-1.51, 3.96, 29.99], [0.25, 5.73, 29.86], [5.74, 7.51, 29.73], [0.28, 2.22, 29.86], [0.21, 12.71, 27.27], [5.79, 7.46, 27.14], [0.63, 2.18, 26.93], [-1.2, 3.96, 26.58]], "relaxed_positions_A": [[1.68, 9.65, 7.34], [0.19, 9.3, 7.83], [-0.53, 7.8, 7.76], [-0.29, 6.6, 7.79], [-4.99, 5.42, 7.83], [2.4, 10.76, 8.35], [-0.75, 10.46, 8.63], [1.68, 10.71, 9.97], [0.0, 11.07, 10.09], [-0.27, 12.73, 10.27], [2.2, 6.93, 10.57], [2.19, 8.1, 10.86], [2.42, 9.76, 11.2], [-0.75, 10.16, 11.36], [1.68, 10.14, 12.71], [0.01, 9.78, 12.86], [-0.27, 8.16, 13.25], [-0.24, 6.97, 13.39], [-5.11, 5.77, 13.53], [2.42, 11.12, 13.91], [-0.74, 10.77, 14.07], [1.68, 10.77, 15.43], [0.01, 11.12, 15.59], [-0.27, 12.74, 15.97], [2.18, 6.97, 16.11], [2.14, 8.16, 16.25], [2.42, 9.78, 16.64], [-0.74, 10.14, 16.79], [1.68, 10.14, 18.16], [0.01, 9.78, 18.31], [-0.27, 8.16, 18.69], [-0.24, 6.97, 18.84], [-5.11, 5.77, 18.98], [2.42, 11.12, 19.36], [-0.74, 10.77, 19.52], [1.67, 10.75, 20.86], [-0.01, 11.05, 21.05], [-0.3, 12.65, 21.52], [2.18, 6.88, 21.45], [2.18, 8.08, 21.36], [2.44, 9.66, 21.93], [-0.76, 9.98, 22.18], [1.67, 9.96, 23.45], [0.09, 9.3, 23.53], [0.12, 7.58, 23.4], [0.21, 6.5, 23.91], [-4.16, 5.42, 24.49], [2.61, 10.7, 24.68], [-0.65, 9.73, 24.94], [-3.15, 9.65, 7.34], [-4.64, 9.3, 7.83], [-5.37, 7.8, 7.76], [-5.12, 6.6, 7.79], [4.68, 5.42, 7.83], [-2.44, 10.76, 8.35], [1.66, 3.5, 8.63], [-3.16, 10.71, 9.97], [2.42, 4.1, 10.09], [2.15, 5.76, 10.27], [-2.63, 6.93, 10.57], [-2.65, 8.1, 10.86], [-2.41, 9.76, 11.2], [1.67, 3.19, 11.36], [-3.15, 10.14, 12.71], [2.42, 2.82, 12.86], [-5.11, 8.16, 13.25], [-5.08, 6.97, 13.39], [4.56, 5.77, 13.53], [-2.41, 11.12, 13.91], [1.68, 3.8, 14.07], [-3.15, 10.77, 15.43], [2.42, 4.15, 15.59], [2.14, 5.77, 15.97], [-2.66, 6.97, 16.11], [-2.69, 8.16, 16.25], [-2.41, 9.78, 16.64], [1.68, 3.17, 16.79], [-3.15, 10.14, 18.16], [2.42, 2.82, 18.31], [-5.11, 8.16, 18.69], [-5.08, 6.97, 18.84], [4.56, 5.77, 18.98], [-2.41, 11.12, 19.36], [1.68, 3.8, 19.52], [-3.16, 10.73, 20.9], [2.41, 4.07, 21.07], [2.11, 5.68, 21.53], [-2.68, 6.88, 21.56], [-2.72, 8.08, 21.59], [-2.45, 9.68, 22.08], [1.69, 3.03, 22.26], [-3.19, 9.94, 23.69], [2.39, 2.45, 23.76], [-4.78, 7.64, 23.72], [-4.52, 6.54, 24.07], [5.37, 5.34, 24.28], [-2.01, 10.69, 24.79], [1.37, 2.83, 25.03], [-0.73, 2.68, 7.34], [-2.22, 2.33, 7.83], [4.3, 7.8, 7.76], [4.55, 6.6, 7.79], [-0.15, 5.42, 7.83], [-0.02, 3.79, 8.35], [-3.17, 3.5, 8.63], [-0.74, 3.74, 9.97], [-2.42, 4.1, 10.09], [-2.69, 5.76, 10.27], [7.04, 6.93, 10.57], [-0.23, 1.13, 10.86], [0.0, 2.79, 11.2], [-3.16, 3.19, 11.36], [-0.74, 3.17, 12.71], [-2.41, 2.82, 12.86], [4.56, 8.16, 13.25], [4.59, 6.97, 13.39], [-0.27, 5.77, 13.53], [0.01, 4.15, 13.91], [-3.15, 3.8, 14.07], [-0.74, 3.8, 15.43], [-2.41, 4.15, 15.59], [-2.69, 5.77, 15.97], [7.01, 6.97, 16.11], [-0.27, 1.2, 16.25], [0.01, 2.82, 16.64], [-3.15, 3.17, 16.79], [-0.74, 3.17, 18.16], [-2.41, 2.82, 18.31], [4.56, 8.16, 18.69], [4.59, 6.97, 18.84], [-0.27, 5.77, 18.98], [0.01, 4.15, 19.36], [-3.15, 3.8, 19.52], [-0.72, 3.77, 20.87], [-2.4, 4.08, 21.05], [-2.7, 5.67, 21.54], [7.05, 6.88, 21.48], [-0.17, 1.11, 21.43], [0.02, 2.7, 22.01], [4.1, 9.95, 22.15], [-0.85, 2.95, 23.49], [4.82, 9.28, 23.59], [4.85, 7.56, 23.48], [5.09, 6.45, 23.9], [0.35, 5.41, 24.42], [0.01, 3.77, 24.71], [3.94, 9.73, 24.95], [0.27, 9.14, 42.83], [-1.54, 10.88, 43.03], [0.27, 12.62, 42.84], [-1.54, 7.39, 43.03], [-1.54, 10.88, 40.39], [0.28, 12.62, 40.29], [-1.54, 7.4, 40.39], [0.28, 9.14, 40.29], [0.28, 12.62, 37.69], [-1.54, 7.4, 37.69], [0.28, 9.14, 37.69], [-1.54, 10.88, 37.69], [-1.54, 7.41, 35.08], [0.28, 9.15, 35.08], [-1.54, 10.9, 35.08], [0.28, 12.64, 35.08], [0.28, 9.17, 32.46], [-1.54, 10.91, 32.46], [0.28, 12.65, 32.46], [-1.54, 7.43, 32.46], [-1.57, 10.91, 29.97], [0.26, 12.6, 29.79], [-1.55, 7.41, 29.75], [0.25, 9.23, 29.72], [0.34, 5.78, 27.34], [-1.64, 7.38, 27.21], [0.03, 9.14, 26.76], [-1.96, 11.01, 27.01], [3.9, 9.14, 42.83], [2.09, 10.88, 43.03], [-3.35, 5.65, 42.84], [2.09, 7.39, 43.03], [2.09, 10.88, 40.39], [-3.35, 5.66, 40.29], [2.09, 7.4, 40.39], [3.9, 9.14, 40.29], [-3.35, 5.66, 37.69], [2.09, 7.4, 37.69], [3.9, 9.14, 37.69], [2.09, 10.88, 37.69], [2.09, 7.41, 35.08], [3.9, 9.15, 35.08], [2.09, 10.9, 35.08], [-3.35, 5.67, 35.08], [3.9, 9.17, 32.46], [2.09, 10.91, 32.46], [-3.35, 5.69, 32.46], [2.09, 7.43, 32.46], [2.12, 10.9, 29.96], [-3.35, 5.63, 29.83], [2.06, 7.52, 29.63], [3.92, 9.25, 29.58], [3.8, 5.92, 27.47], [2.04, 7.52, 27.07], [4.03, 9.08, 26.87], [1.84, 10.93, 26.72], [-3.35, 9.14, 42.83], [2.09, 3.91, 43.03], [3.9, 5.65, 42.84], [-5.17, 7.39, 43.03], [2.09, 3.91, 40.39], [3.9, 5.66, 40.29], [-5.16, 7.4, 40.39], [-3.35, 9.14, 40.29], [3.9, 5.66, 37.69], [-5.16, 7.4, 37.69], [-3.35, 9.14, 37.69], [2.09, 3.91, 37.69], [-5.16, 7.41, 35.08], [-3.35, 9.15, 35.08], [2.09, 3.93, 35.08], [3.9, 5.67, 35.08], [-3.35, 9.17, 32.46], [2.09, 3.94, 32.46], [3.9, 5.69, 32.46], [-5.16, 7.43, 32.46], [2.08, 3.99, 29.95], [3.95, 5.78, 29.92], [-5.18, 7.39, 29.82], [-3.32, 9.16, 29.96], [-3.28, 5.69, 26.6], [-5.06, 7.3, 27.29], [-3.46, 9.15, 27.53], [2.15, 4.05, 27.56], [0.27, 2.17, 42.83], [-1.54, 3.91, 43.03], [0.27, 5.65, 42.84], [5.71, 7.39, 43.03], [-1.54, 3.91, 40.39], [0.28, 5.66, 40.29], [5.71, 7.4, 40.39], [0.28, 2.17, 40.29], [0.28, 5.66, 37.69], [5.72, 7.4, 37.69], [0.28, 2.17, 37.69], [-1.54, 3.91, 37.69], [5.72, 7.41, 35.08], [0.28, 2.19, 35.08], [-1.54, 3.93, 35.08], [0.28, 5.67, 35.08], [0.28, 2.2, 32.46], [-1.54, 3.94, 32.46], [0.28, 5.69, 32.46], [5.72, 7.43, 32.46], [-1.53, 3.95, 29.97], [0.25, 5.72, 29.88], [5.75, 7.51, 29.67], [0.28, 2.21, 29.87], [0.24, 12.73, 27.29], [5.82, 7.45, 27.12], [0.67, 2.15, 26.89], [-1.16, 3.99, 26.6]], "largest_force_eV_per_A": 0.072}, "run_times": ["structure search with the learned potential PET-MAD and D3 (259 atoms): 1,228 s on 16 vCPUs (AMD EPYC).", "r²SCAN+rVV10 potentials and edges of a bulk crystal in our DFT code, 2 runs (4 to 14 atoms): 5 to 8 s each on 16 vCPUs (AMD EPYC).", "HSE06 band edges of a bulk crystal in our DFT code, 2 runs (4 to 14 atoms): 10 to 16 s each on 16 vCPUs (AMD EPYC, Intel Xeon).", "r²SCAN+rVV10 relaxation of a slab in our DFT code, 3 runs (112 to 259 atoms): 61 to 1,114 s each on 16 vCPUs (AMD EPYC).", "r²SCAN+rVV10 single point of a slab in our DFT code, 3 runs (112 to 259 atoms): 27 to 424 s each on 16 vCPUs (AMD EPYC)."]}